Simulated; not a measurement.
{"property": "ideal shear strength", "host": "CoSi2", "host_structure": "fluorite-type", "load": "shear on (1 1 0) along [1 -1 0]", "series": ["Ideal strengths of fluorite-type CoSi2", "The ideal strength of fluorite-type crystals in shear on (1 1 0) along [1 -1 0]"], "definition": "The crystal's (1 1 0) planes, whose normal is z, are sheared evenly towards [1 -1 0], which is x, with its atoms and the other five stresses relaxed. The ideal strength is the first peak of the true stress against the engineering strain, along a path that keeps the cell's periodicity and the symmetry that the load leaves. It is an upper bound for a crystal with no defects, and real ones usually fail far below it.", "method": "r²SCAN, PBEsol and RPBE each relaxed the crystal and followed its own path, in VASP 6.6.1 (a patched build), in a cell of 3 atoms with 4,096 k-points and Methfessel–Paxton smearing of 0.2 eV. All values are from plane waves to 600 eV and the PAW datasets Co_sv_GW and Si. Stresses were corrected for the basis's Pulay stress. An optimiser of ours relaxed whatever the load's symmetry leaves free, until what was left should change the stress by about 1% or 0.02 GPa, though a point, even the peak, can be some 6% high where the crystal is about to give way. The highest point was then nudged, within that symmetry, and relaxed again more tightly. A fall of under 2% or 0.12 GPa isn't counted as a peak. The peak is the highest calculated point, so its strain can be off by half a step, and its stress can be about 2% low. The runs had no spin, and at the highest stress a start from parallel moments found no lower state. r²SCAN's path was tested near its highest stress, and further back if it was unstable there. The test took the phonons by finite displacements (Phonopy), at the 8 wavevectors of a supercell of 24 atoms with 216 k-points, and long waves in every direction from the elastic constants under that stress. It misses instabilities at other wavevectors, and any that has healed by that strain. Wavevectors are in the conventional cell's reciprocal vectors. There is no spin–orbit coupling, zero-point motion or temperature.", "known_errors": "On the cases calculated so far, the main method missed its check against published measurements, most of them taken from abstracts or at second hand: a crystal's lowest limit in shear differed from the stress at an indenter's first pop-in by 38% (1.9 GPa) at the median of 22 crystals, and was the higher in 12, and the order was right in 83% of the pairs whose measurements differ by over 30%. In a sample of cases, a finer k-mesh with less smearing moved most peaks by under 1%, but several metals' by up to 7%. Where a curve pauses, the mesh can also decide whether that pause counts as the first peak, and so change the value severalfold. Single points in a second code, our DFT code, on the same structures gave most peak stresses within 2%, and all over 1 GPa within 6%. A metal's first slope is less certain than its peak. ", "peak_stress_GPa": {"r2SCAN": 29.0, "PBEsol": 28.5, "RPBE": 24.1}, "strain_at_the_peak_percent": {"r2SCAN": 50.5, "PBEsol": 49.0, "RPBE": 49.0}, "how_the_path_ends": {"r2SCAN, PBEsol and RPBE": "The stress passes through a smooth peak."}, "earlier_instability": "In r²SCAN the path becomes unstable at about 19.0% strain and 10.2 GPa, which is 35% of its highest stress, by a soft phonon at q = (0, 1, 0). Beyond that the crystal would leave this path. It may fail there, or turn into a less symmetric form that carries more, which wasn't followed.", "peak_stress_over_modulus_under_this_load_r2SCAN": 0.56, "unstrained_crystal": {"space_group": "Fm-3m (225)", "conventional_cell_to_which_the_indices_refer": {"r2SCAN": {"a_ang": 5.313}, "PBEsol": {"a_ang": 5.315}, "RPBE": {"a_ang": 5.386}}, "modulus_under_this_load_from_the_elastic_constants_r2SCAN_GPa": 52, "the_same_from_a_parabola_through_the_path's_first_three_points_r2SCAN_GPa": 52, "structure_r2SCAN": {"cell_ang": [[-1.878, -2.656, 1.878], [1.878, -2.656, 1.878], [0.0, 0.0, 3.757]], "atoms_ang": ["Co 0.000 0.000 0.000", "Si 0.000 -1.328 1.878", "Si 0.000 -3.985 5.635"]}}, "path_r2SCAN": {"columns": ["strain_percent", "stress_GPa", "energy_meV_per_atom", "volume_change_percent", "strain_along_z_percent", "the_Si–Si_bond_that_stretches_most_ang"], "rows": ["0.0 | 0.0 | 0.0 | 0.0 | 0.0 | 2.656", "1.4 | 0.72 | 0.4 | 0.0 | 0.0 | 2.675", "3.5 | 1.81 | 2.4 | 0.0 | 0.1 | 2.706", "7.0 | 3.66 | 9.8 | 0.1 | 0.3 | 2.759", "10.5 | 5.58 | 22.3 | 0.3 | 0.7 | 2.817", "14.0 | 7.47 | 39.7 | 0.6 | 1.0 | 2.877", "17.5 | 9.29 | 61.8 | 0.9 | 1.5 | 2.941", "21.0 | 11.3 | 88.7 | 1.2 | 2.0 | 3.005", "24.5 | 13.3 | 120.6 | 1.6 | 2.5 | 3.071", "28.0 | 15.3 | 157.3 | 2.1 | 3.0 | 3.138", "31.5 | 18.2 | 200.9 | 2.7 | 3.6 | 3.204", "35.0 | 21.0 | 252.5 | 3.3 | 4.4 | 3.269", "38.5 | 23.8 | 311.5 | 4.1 | 5.2 | 3.334", "42.0 | 26.1 | 378.1 | 4.9 | 6.3 | 3.401", "45.5 | 27.8 | 449.7 | 5.9 | 7.6 | 3.471", "49.0 | 28.9 | 527.8 | 6.9 | 9.1 | 3.538", "50.5 | 29.0 | 561.2 | 7.5 | 9.9 | 3.571", "52.5 | 28.9 | 604.8 | 8.2 | 11.0 | 3.611", "56.0 | 28.0 | 682.9 | 9.5 | 13.0 | 3.684"]}, "path_PBEsol_strain_percent_and_stress_GPa": "0.0 0.0; 1.4 0.72; 3.5 1.78; 7.0 3.55; 10.5 5.43; 14.0 7.33; 17.5 9.26; 21.0 11.5; 24.5 13.6; 28.0 15.8; 31.5 18.6; 35.0 21.4; 38.5 24.1; 42.0 26.3; 45.5 27.7; 49.0 28.5; 52.5 28.1; 56.0 26.6", "path_RPBE_strain_percent_and_stress_GPa": "0.0 0.0; 1.4 0.59; 3.5 1.46; 7.0 2.93; 10.5 4.48; 14.0 6.02; 17.5 7.56; 21.0 9.34; 24.5 11.0; 28.0 12.8; 31.5 15.3; 35.0 17.7; 38.5 20.0; 42.0 22.0; 45.5 23.5; 49.0 24.1; 52.5 24.0; 56.0 22.8", "at_the_highest_stress_r2SCAN": {"space_group": "C2/m (12)", "stresses_xx_yy_zz_yz_xz_xy_GPa_tension_positive": [0.02, 0.0, 0.04, 0.0, 29.0, 0.0], "bonds_in_the_cell_with_their_lengths_unstrained_and_here_ang": ["2 Si–Si: 2.66 to 3.57", "4 Co–Si: 2.30 to 2.57", "4 Co–Si: 2.30 to 2.34", "1 Si–Si: 2.66 to 2.56", "1 Si–Si: 2.66 to 2.41", "2 Si–Si: 2.66 to 2.30"], "structure": {"cell_ang": [[-1.014, -2.485, 2.065], [2.912, -2.485, 2.065], [1.899, 0.0, 4.13]], "atoms_ang": ["Co 0.000 0.000 0.000", "Si 0.949 -1.207 2.065", "Si 2.848 -3.763 6.195"]}}, "run_times": ["r²SCAN relaxation of the crystal, in VASP (3 atoms): 308 s on 16 vCPUs (AMD EPYC).", "r²SCAN relaxations along the path, in VASP, 4 runs (3 atoms): 1,231 to 1,311 s each on 16 vCPUs (AMD EPYC, Intel Xeon).", "r²SCAN single point at the peak, and a trial of moments, in VASP (3 atoms): 1,264 s on 16 vCPUs (AMD EPYC).", "r²SCAN phonons and stiffness of the unstrained crystal, in VASP (24 atoms): 2,444 s on 32 vCPUs (AMD EPYC).", "r²SCAN phonons and stiffness of the strained crystal, in VASP, 5 runs (24 atoms): 5,151 to 8,019 s each on 32 vCPUs (AMD EPYC, Intel Xeon).", "PBEsol relaxation of the crystal, in VASP (3 atoms): 21 s on 16 vCPUs (AMD EPYC).", "PBEsol relaxations along the path, in VASP, 2 runs (3 atoms): 233 to 1,243 s each on 16 vCPUs (AMD EPYC).", "RPBE relaxation of the crystal, in VASP (3 atoms): 29 s on 16 vCPUs (AMD EPYC).", "RPBE relaxations along the path, in VASP (3 atoms): 1,078 s on 16 vCPUs (Intel Xeon)."]}